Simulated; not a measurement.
{"subject": "Diffusion of Y along the coincidence interface of Rh(111) with O-terminated α-quartz SiO2(0001)", "series": ["Solutes and the host's own atoms diffusing along the coincidence interface of Rh(111) with O-terminated α-quartz SiO2(0001), in which the moving element changes", "Diffusion of Y along interfaces of Rh (fcc), in which the liner or cap changes"], "method": "Plane-wave PAW r²SCAN, at a cutoff of 540 eV, with no spin–orbit coupling, zero-point energy, tunnelling or entropy. The periodic cell has 160 sites and one defect, 9.7 Å from its images. Its size is fixed, as are the atoms at its second interface, 14.8 Å away through the Rh and 11.1 Å on the other side. The perfect crystal's cell has 108 sites, and meshes that are about as dense. A learned potential proposed the defect's forms and the hops between them, some of several atoms at once, from 4.5 Å into the Rh, where heights are negative, to 1.0 Å beyond the interface. The guest wasn't tried on the sites of the SiO2 or inside that, where it may lie lower. An optimiser of ours then relaxed on r²SCAN's forces the forms that might be lowest, and the forms and saddles of the lowest routes, aiming at 0.03 eV/Å, on 6 k-points and with a Gaussian smearing of 0.25 eV. Those runs had no spin. It passed by those of the host's hops that the potential, corrected by the case's DFT results, put about 0.3 eV or more under their route's top. For some lesser hop it found only a path that stays under the route's top, and no saddle. Hops in which atoms pass from site to site in a ring round the cell were left out. Each relaxed hop was traced from end to end, in steps that move no atom by more than about 1 Å, so a short one may have no points but its ends and its top. No frequencies were calculated. Each energy is a single point on 28 k-points, with a search for lower electronic states, extrapolated from a smearing of 0.15 eV. There the program solves a few k-points and interpolates to the rest, and the search's trials take a coarser mesh. The other methods are such single points on r²SCAN's deciding structures, on 28 k-points, scaled to their own volume of Rh: PBEsol (510 eV, lengths × 0.9943) and RPBE (510 eV, lengths × 1.0142). Lengths, charges and moments are r²SCAN's. A route is a chain of hops that carries Y on without end, at least partly along the named direction, and its migration barrier is its highest point over that defect's lowest form. A guest and its vacancy or extra atom travel together, within about half the cell's width, so routes on which they part are left out. Each activation energy counts from the lowest state in its own cell, so where the interface binds the mover it can have a higher one than the crystal and still carry more. An activation energy adds the cost of forming that defect from the lowest state of Y in the same cell, with the host's atoms taken from or given to the perfect crystal.", "known_errors": "In random cases without a gap, a second search, twice as hard and on another potential, changed the easiest direction's value by 0.03 eV on average (2% of the mean value), and by over 0.1 eV in 4 of 32, and the other direction's by 0.02 eV on average (1% of the mean value), and by over 0.1 eV in 3 of 32. In tests, mostly of metals' grain boundaries, a new search in a cell of about twice the area changed the easiest direction's value by 0.15 eV on average (8% of the mean value), and by over 0.1 eV in 7 of 12, and the other direction's by 0.13 eV on average (6% of the mean value), and by over 0.1 eV in 3 of 11. One ordered boundary or interface at 0 K isn't a real one, which is more disordered and has many routes.", "lab_check": "This sort missed its lab check, of activation energies along wires' interfaces. Differences between liners or caps were off by 0.39 eV, or 128% of their measured size. Real liners and caps are often amorphous, and ours are crystals.", "clean_interface": {"method": "r²SCAN", "surface_cells_of_wire_and_partner": [13, 4], "angle_between_their_shortest_lattice_vectors_deg": 13.9, "wire_strain_percent": 0, "partner_principal_strains_percent": [-1.5, -1.5], "wire_thickness_A": 14.8, "partner_thickness_A": 11.1, "wire_atoms_in_a_full_layer": 13, "wire_atoms_added_at_the_interface": 1, "wires_outer_layers": [{"atoms": 1, "spacing_from_the_partners_first_layer_A": -0.61}, {"atoms": 13, "spacing_from_the_partners_first_layer_A": 1.71}], "pairs_across_the_interface": {"Rh-O": {"shortest_A": 1.97, "within_2.5_A": {"pairs_per_nm2": 20.9, "mean_A": 2.13}}, "Rh-Si": {"shortest_A": 2.73, "within_3.04_A": {"pairs_per_nm2": 3.7, "mean_A": 2.9}}}, "work_of_parting_one_layer_within_the_wire_J_m2": 4.72, "found_by": "learned potentials' searches over translations and the number of the wire's atoms, with the lowest forms relaxed in r²SCAN. The orientation and termination were chosen, and the interface was kept sharp."}, "doubts": ["Some of these results are doubtful; see the notes after them."], "in_the_perfect_crystal": [{"defect": "Y on a site", "searched": {"PET-MAD": {"starts": 5, "forms": 1}, "r²SCAN": {"forms": 1}}, "forms": [{"form": "A", "Y": {"neighbours_A": {"Rh": [2.76, 2.76, 2.76, 2.76, 2.76, 2.76, 2.76, 2.76, 2.76, 2.76, 2.76, 2.76]}, "next_atom_beyond_those_A": 3.78, "Voronoi_volume_A3": 14.8, "from_the_nearest_Rh_site_A": 0.0, "Bader_charge_e": 1.58}, "over_the_lowest_form_eV": {"r²SCAN": 0.0}}], "lowest_form_over_the_lowest_state_of_Y_here_eV": {"r²SCAN": 0.0, "PBEsol": 0.0, "RPBE": 0.0}}, {"defect": "Y in place of Rh, with one Rh vacancy", "searched": {"PET-MAD": {"starts": 20, "forms": 4, "paths": 8}, "r²SCAN": {"forms": 2, "paths": 2}}, "forms": [{"form": "A", "Y": {"neighbours_A": {"Rh": [2.67, 2.67, 2.67, 2.67, 2.77, 2.77, 2.89, 2.89, 2.89, 2.89, 3.01]}, "next_atom_beyond_those_A": 3.52, "Voronoi_volume_A3": 16.8, "from_the_nearest_Rh_site_A": 0.33, "Bader_charge_e": 1.62}, "emptiest_Rh_site_before_it_was_emptied": {"neighbours_A": {"Rh": [2.69, 2.69, 2.69, 2.69, 2.69, 2.69, 2.69, 2.69, 2.69, 2.69, 2.69, 2.69]}, "next_atom_beyond_those_A": 3.8, "Voronoi_volume_A3": 13.7}, "nearest_atom_to_that_site_now_A": 2.36, "Y_to_that_A": 2.36, "over_the_lowest_form_eV": {"r²SCAN": 0.0}}, {"form": "B", "Y": {"neighbours_A": {"Rh": [2.75, 2.75, 2.75, 2.76, 2.76, 2.76, 2.76, 2.77, 2.77, 2.77, 2.78, 2.78]}, "next_atom_beyond_those_A": 3.77, "Voronoi_volume_A3": 14.9, "from_the_nearest_Rh_site_A": 0.02, "Bader_charge_e": 1.59}, "emptiest_Rh_site_before_it_was_emptied": {"neighbours_A": {"Rh": [2.69, 2.69, 2.69, 2.69, 2.69, 2.69, 2.69, 2.69, 2.69, 2.69, 2.69, 2.69]}, "next_atom_beyond_those_A": 3.8, "Voronoi_volume_A3": 13.7}, "nearest_atom_to_that_site_now_A": 2.59, "Y_to_that_A": 4.64, "over_the_lowest_form_eV": {"r²SCAN": 0.48}}], "lowest_form_over_the_lowest_state_of_Y_here_eV": {"r²SCAN": 1.33, "PBEsol": 1.53, "RPBE": 1.24}, "main_hops": [{"hop": 1, "between_forms": ["A", "A"], "atoms_that_move_A": [["Y", 2.03]], "Y_at_the_top": {"neighbours_A": {"Rh": [2.54, 2.54, 2.54, 2.54]}, "next_atom_beyond_those_A": 3.0, "Voronoi_volume_A3": 18.3, "Bader_charge_e": 1.64}, "top_over_its_two_ends_eV": {"r²SCAN": [0.45, 0.45]}, "top_over_the_lowest_form_eV": {"r²SCAN": 0.45}}, {"hop": 2, "between_forms": ["A", "B"], "atoms_that_move_A": [["Rh", 2.55]], "Rh_at_the_top": {"neighbours_A": {"Rh": [2.45, 2.47, 2.48, 2.48]}, "next_atom_beyond_those_A": 2.87, "Voronoi_volume_A3": 17.2, "Bader_charge_e": -0.01}, "top_over_its_two_ends_eV": {"r²SCAN": [1.8, 1.32]}, "top_over_the_lowest_form_eV": {"r²SCAN": 1.8}}], "lowest_route_in_any_direction": {"hops_in_a_repeat": 7, "repeat_A": 2.69, "highest_hop": 2, "migration_barrier_eV": {"r²SCAN": 1.8, "PBEsol": 1.94, "RPBE": 1.66}}}, {"defect": "Y as an interstitial, or on a site beside an interstitial Rh atom", "not_calculated": "The learned potential put this defect's forms, and any routes that it found, over 1 eV above another's."}], "at_the_interface": [{"defect": "Y on a site", "searched": {"PET-MAD": {"starts": 42, "forms": 25}, "r²SCAN": {"forms": 2}}, "forms": [{"form": "A", "Y": {"height_A": 0.41, "neighbours_A": {"O": [2.2, 2.3, 2.37, 2.4]}, "next_atom_beyond_those_A": 2.88, "Voronoi_volume_A3": 15.3, "from_the_nearest_Rh_site_A": 1.42, "Bader_charge_e": 2.06}, "host_atoms_well_off_their_sites": 3, "over_the_lowest_form_eV": {"r²SCAN": 0.0}}]}, {"defect": "Y in place of Rh, with one Rh vacancy", "searched": {"PET-MAD": {"starts": 292, "forms": 293, "paths": 258}, "r²SCAN": {"forms": 23, "paths": 14, "further_tops_looked_at": 11}}, "forms": [{"form": "A", "Y": {"height_A": 0.45, "neighbours_A": {"O": [2.16, 2.2, 2.31, 2.42, 2.48], "Si": [2.68]}, "next_atom_beyond_those_A": 2.88, "Voronoi_volume_A3": 14.4, "from_the_nearest_Rh_site_A": 1.55, "Bader_charge_e": 2.08}, "emptiest_Rh_site_before_it_was_emptied": {"height_A": 1.38, "neighbours_A": {"O": [1.97, 2.06, 2.07, 2.1]}, "next_atom_beyond_those_A": 2.46, "Voronoi_volume_A3": 12.4}, "nearest_atom_to_that_site_now_A": 1.92, "Y_to_that_A": 4.48, "host_atoms_well_off_their_sites": 1, "over_the_lowest_form_eV": {"r²SCAN": 0.0}}, {"form": "B", "Y": {"height_A": 0.42, "neighbours_A": {"O": [2.14, 2.45, 2.47, 2.57, 2.61, 2.68], "Si": [2.78], "Rh": [2.86]}, "next_atom_beyond_those_A": 3.04, "Voronoi_volume_A3": 15.7, "from_the_nearest_Rh_site_A": 1.42, "Bader_charge_e": 2.1}, "emptiest_Rh_site_before_it_was_emptied": {"height_A": -0.73, "neighbours_A": {"O": [2.08, 2.11]}, "next_atom_beyond_those_A": 2.65, "Voronoi_volume_A3": 13.0}, "nearest_atom_to_that_site_now_A": 1.94, "Y_to_that_A": 2.57, "over_the_lowest_form_eV": {"r²SCAN": 0.91}}, {"form": "C", "Y": {"height_A": -0.06, "neighbours_A": {"O": [2.18, 2.23, 2.38]}, "next_atom_beyond_those_A": 2.8, "Voronoi_volume_A3": 17.2, "from_the_nearest_Rh_site_A": 0.9, "Bader_charge_e": 1.99}, "emptiest_Rh_site_before_it_was_emptied": {"height_A": -0.91, "neighbours_A": {"O": [2.27], "Rh": [2.61, 2.64, 2.65, 2.65, 2.69, 2.7, 2.74, 2.77, 2.79]}, "next_atom_beyond_those_A": 3.1, "Voronoi_volume_A3": 14.9}, "nearest_atom_to_that_site_now_A": 2.46, "Y_to_that_A": 2.46, "over_the_lowest_form_eV": {"r²SCAN": 1.08}}, {"form": "D", "Y": {"height_A": -0.06, "neighbours_A": {"O": [2.14, 2.23, 2.37]}, "next_atom_beyond_those_A": 2.78, "Voronoi_volume_A3": 16.2, "from_the_nearest_Rh_site_A": 0.91, "Bader_charge_e": 1.99}, "emptiest_Rh_site_before_it_was_emptied": {"height_A": -0.92, "neighbours_A": {"O": [2.01]}, "next_atom_beyond_those_A": 2.61, "Voronoi_volume_A3": 13.8}, "nearest_atom_to_that_site_now_A": 2.01, "Y_to_that_A": 2.52, "over_the_lowest_form_eV": {"r²SCAN": 1.77}}, {"form": "E", "Y": {"height_A": -0.53, "neighbours_A": {"O": [2.11, 2.13]}, "next_atom_beyond_those_A": 2.86, "Voronoi_volume_A3": 17.6, "from_the_nearest_Rh_site_A": 0.61, "Bader_charge_e": 1.95}, "emptiest_Rh_site_before_it_was_emptied": {"height_A": -0.91, "neighbours_A": {"O": [2.27], "Rh": [2.61, 2.64, 2.65, 2.65, 2.69, 2.7, 2.74, 2.77, 2.79]}, "next_atom_beyond_those_A": 3.1, "Voronoi_volume_A3": 14.9}, "nearest_atom_to_that_site_now_A": 1.75, "Y_to_that_A": 2.28, "host_atoms_well_off_their_sites": 2, "over_the_lowest_form_eV": {"r²SCAN": 2.86}}], "main_hops": [{"hop": 1, "between_forms": ["E", "B"], "atoms_that_move_A": [["Y", 1.99], ["Rh", 1.56], ["Rh", 1.4]], "Y_at_the_top": {"height_A": -0.54, "neighbours_A": {"O": [2.12, 2.14]}, "next_atom_beyond_those_A": 2.8, "Voronoi_volume_A3": 16.9, "Bader_charge_e": 1.92}, "top_over_its_two_ends_eV": {"r²SCAN": [0.1, 2.05]}, "top_over_the_lowest_form_eV": {"r²SCAN": 2.96}}, {"hop": 2, "between_forms": ["one that isn't listed", "E"], "atoms_that_move_A": [["Rh", 1.82], ["Rh", 1.35]], "Rh_at_the_top": {"height_A": -1.21, "neighbours_A": {"Rh": [2.39, 2.44, 2.56, 2.68, 2.75], "Y": [2.77]}, "next_atom_beyond_those_A": 3.09, "Voronoi_volume_A3": 19.0, "Bader_charge_e": -0.18}, "top_over_the_lowest_form_eV": {"r²SCAN": 3.16}}, {"hop": 3, "between_forms": ["C", "D"], "atoms_that_move_A": [["Rh", 2.64]], "Rh_at_the_top": {"height_A": -1.16, "neighbours_A": {"O": [2.09], "Rh": [2.38, 2.4, 2.66, 2.69], "Y": [2.72]}, "next_atom_beyond_those_A": 3.14, "Voronoi_volume_A3": 17.0, "Bader_charge_e": 0.08}, "top_over_its_two_ends_eV": {"r²SCAN": [2.13, 1.44]}, "top_over_the_lowest_form_eV": {"r²SCAN": 3.22}}], "lowest_route_along_[-101]": {"highest_hop": 3, "migration_barrier_eV": {"r²SCAN": 3.22, "PBEsol": 3.74, "RPBE": 3.38}}, "lowest_route_along_[1-21]": {"highest_hop": 3, "migration_barrier_eV": {"r²SCAN": 3.22, "PBEsol": 3.74, "RPBE": 3.38}}}, {"defect": "Y as an interstitial, or on a site beside an interstitial Rh atom", "searched": {"PET-MAD": {"starts": 317, "forms": 101, "paths": 182}, "r²SCAN": {"forms": 14, "paths": 5, "further_tops_looked_at": 5}}, "forms": [{"form": "A", "Y": {"height_A": 1.18, "neighbours_A": {"O": [2.14, 2.35, 2.35, 2.37, 2.42, 2.5], "Rh": [2.5], "Si": [2.66]}, "next_atom_beyond_those_A": 2.93, "Voronoi_volume_A3": 12.6, "from_the_nearest_Rh_site_A": 2.19, "Bader_charge_e": 2.05}, "host_atoms_well_off_their_sites": 4, "over_the_lowest_form_eV": {"r²SCAN": 0.0}}, {"form": "B", "Y": {"height_A": 1.1, "neighbours_A": {"O": [2.1, 2.18, 2.35, 2.35]}, "next_atom_beyond_those_A": 2.61, "Voronoi_volume_A3": 13.8, "from_the_nearest_Rh_site_A": 2.35, "Bader_charge_e": 2.01}, "host_atoms_well_off_their_sites": 1, "over_the_lowest_form_eV": {"r²SCAN": 0.64}}, {"form": "C", "Y": {"height_A": 1.11, "neighbours_A": {"O": [2.12, 2.22, 2.27, 2.28, 2.45], "Rh": [2.49]}, "next_atom_beyond_those_A": 2.82, "Voronoi_volume_A3": 12.7, "from_the_nearest_Rh_site_A": 2.11, "Bader_charge_e": 2.05}, "host_atoms_well_off_their_sites": 2, "over_the_lowest_form_eV": {"r²SCAN": 1.14}}, {"form": "D", "Y": {"height_A": 0.57, "neighbours_A": {"O": [2.28, 2.3, 2.39, 2.47, 2.73], "Rh": [2.62, 2.81], "Si": [2.71]}, "next_atom_beyond_those_A": 3.09, "Voronoi_volume_A3": 15.4, "from_the_nearest_Rh_site_A": 1.95, "Bader_charge_e": 2.01}, "Rh_atom_farthest_off_a_site": {"height_A": 1.0, "neighbours_A": {"O": [1.97, 2.04]}, "next_atom_beyond_those_A": 2.38, "Voronoi_volume_A3": 14.0, "from_the_nearest_Rh_site_A": 2.18}, "Y_to_that_A": 3.14, "host_atoms_well_off_their_sites": 3, "over_the_lowest_form_eV": {"r²SCAN": 2.61}}, {"form": "E", "Y": {"height_A": 1.05, "neighbours_A": {"O": [2.08, 2.25, 2.26, 2.26, 2.64], "Rh": [2.49]}, "next_atom_beyond_those_A": 2.91, "Voronoi_volume_A3": 13.1, "from_the_nearest_Rh_site_A": 2.07, "Bader_charge_e": 2.07}, "host_atoms_well_off_their_sites": 4, "over_the_lowest_form_eV": {"r²SCAN": 2.87}}], "main_hops": [{"hop": 1, "between_forms": ["B", "D"], "atoms_that_move_A": [["Rh", 2.73], ["Rh", 2.45], ["Y", 1.63]], "Y_at_the_top": {"height_A": 0.88, "neighbours_A": {"O": [2.14, 2.19, 2.25, 2.42], "Rh": [2.64], "Si": [2.71]}, "next_atom_beyond_those_A": 2.75, "Voronoi_volume_A3": 13.3, "Bader_charge_e": 1.98}, "top_over_its_two_ends_eV": {"r²SCAN": [2.39, 0.42]}, "top_over_the_lowest_form_eV": {"r²SCAN": 3.04}}, {"hop": 2, "between_forms": ["E", "C"], "atoms_that_move_A": [["Rh", 2.44], ["Rh", 2.23], ["O", 1.07], ["O", 1.01]], "Rh_at_the_top": {"height_A": -0.78, "neighbours_A": {"Rh": [2.37, 2.43, 2.51, 2.54]}, "next_atom_beyond_those_A": 2.88, "Voronoi_volume_A3": 17.6, "Bader_charge_e": 0.09, "moment_muB": 0.31}, "top_over_its_two_ends_eV": {"r²SCAN": [0.64, 2.37]}, "top_over_the_lowest_form_eV": {"r²SCAN": 3.5}}], "lowest_route_along_[-101]": {"hops_in_a_repeat": 9, "repeat_A": {"[-101]": 2.69, "[1-21]": 9.31}, "highest_hop": 2, "migration_barrier_eV": {"r²SCAN": 3.5, "PBEsol": 3.99, "RPBE": 3.23}}, "lowest_route_along_[1-21]": {"hops_in_a_repeat": 9, "repeat_A": {"[-101]": 2.69, "[1-21]": 9.31}, "highest_hop": 2, "migration_barrier_eV": {"r²SCAN": 3.5, "PBEsol": 3.99, "RPBE": 3.23}}}], "result": {"in the perfect crystal": {"carried_in_r²SCAN_by": "Y in place of Rh, with one Rh vacancy", "activation_energy_eV": {"r²SCAN": 3.13, "PBEsol": 3.47, "RPBE": 2.9}}, "along [-101]": {"carried_in_r²SCAN_by": "Y in place of Rh, with one Rh vacancy"}, "along [1-21]": {"carried_in_r²SCAN_by": "Y in place of Rh, with one Rh vacancy"}, "segregation_energy_eV_negative_if_bound": {"r²SCAN": -4.79, "PBEsol": -4.93, "RPBE": -4.92}, "easiest_top_over_the_lowest_state_in_the_perfect_crystal_eV": {"r²SCAN": -1.58, "PBEsol": -1.19, "RPBE": -1.55}, "with_the_segregation_energy_counted": {"about": "That difference plus the segregation energy is the change in the activation energy of the flux of Y, while it's dilute and in equilibrium with the perfect crystal. A strongly bound one soon fills its sites, and then gains less."}, "log10_rates": {"about": "The common logarithm of (kT/h) exp(−E/kT), per second, with that activation energy as E. The prefactor is assumed, and entropies and correlation are left out, so it may be off by a few powers of ten.", "at_100_C": {"perfect crystal": {"r²SCAN": -29.4, "PBEsol": -34.0, "RPBE": -26.3, "spread": 7.7}}, "at_400_C": {"perfect crystal": {"r²SCAN": -10.3, "PBEsol": -12.8, "RPBE": -8.6, "spread": 4.2}}}}, "structures": {"of": "Y in place of Rh, with one Rh vacancy, at the interface, relaxed in r²SCAN", "cell_A": [[9.4058, 2.3273, 0.0], [-6.7184, 6.982, 0.0], [1.2485, 0.1723, 25.9086]], "interface_at_z_A": 12.95, "symbols": "Si Si Si Si O O O O O O O O Rh Rh Rh Rh Rh Rh Rh Rh Rh Rh Rh Rh Rh O O O O O O O O Si Si Si Si O O O O O O O O Si Si Si Si O O O O O O O O Si Si Si Si O O O O O O O O Si Si Si Si O O O O O O O O Rh Rh Rh Rh Rh Rh Rh Rh Rh Rh Rh Rh Rh Rh Rh Rh Rh Rh Rh Rh Rh Rh Rh Rh Rh Rh Rh Rh Rh Rh Rh Rh Rh Rh Rh Rh Rh Rh Rh Rh Rh Rh Rh Rh Rh Rh Rh Rh Rh Rh Rh Rh Rh Rh Rh Rh Rh Rh Rh Rh Rh Rh Rh Rh Rh Rh Rh Rh Rh Rh Rh Rh Rh Rh Rh Rh Rh Y", "lowest_form_A": [[6.76, 2.8, 22.11], [3.54, 5.82, 22.06], [2.09, 1.31, 22.21], [-1.37, 5.14, 22.06], [6.55, 1.61, 23.21], [3.37, 4.38, 22.75], [-4.51, 6.91, 23.08], [-1.42, 3.8, 22.94], [-1.53, 6.42, 23.09], [1.36, 2.38, 23.24], [3.61, 6.9, 23.31], [6.4, 4.16, 22.87], [-2.98, 6.44, 24.56], [2.43, 1.87, 24.94], [1.06, 4.14, 24.84], [-0.33, 6.39, 24.82], [5.12, 1.81, 24.82], [3.71, 4.15, 24.73], [2.33, 6.46, 24.86], [1.05, 8.77, 24.84], [6.4, 4.16, 24.82], [5.03, 6.44, 24.83], [3.72, 8.83, 24.82], [-0.25, 1.8, 24.83], [-1.66, 4.07, 24.86], [4.9, 1.62, 13.77], [0.59, 3.97, 13.95], [9.3, 1.7, 13.97], [5.56, 6.02, 13.63], [0.14, 6.51, 13.67], [3.48, 3.67, 14.13], [-4.1, 6.24, 14.08], [7.79, 3.89, 13.98], [0.75, 5.39, 14.72], [4.05, 2.38, 14.94], [-3.84, 4.85, 14.83], [8.79, 2.93, 14.85], [5.37, 3.06, 15.73], [2.2, 5.97, 15.19], [0.58, 1.49, 15.51], [-2.4, 4.91, 15.54], [0.06, 5.21, 16.18], [3.18, 1.5, 15.91], [4.6, 6.5, 15.93], [7.91, 2.34, 16.07], [6.49, 2.48, 16.79], [3.17, 6.01, 16.48], [1.73, 1.34, 16.62], [-1.36, 4.76, 16.76], [-0.72, 8.02, 17.27], [3.19, 4.55, 17.2], [-5.06, 6.85, 17.26], [-1.34, 3.23, 17.28], [-1.68, 5.73, 18.02], [1.67, 2.47, 17.78], [2.81, 7.07, 17.66], [6.6, 3.49, 18.03], [-1.08, 7.13, 18.57], [2.46, 3.73, 18.41], [3.59, 8.29, 18.38], [7.32, 4.84, 18.53], [-2.24, 7.85, 19.41], [1.37, 4.64, 19.15], [9.18, 2.19, 19.13], [6.16, 5.82, 19.03], [0.24, 6.95, 19.49], [3.57, 3.3, 19.5], [4.68, 7.87, 19.48], [-1.04, 2.23, 19.73], [1.04, 5.77, 20.25], [4.33, 2.16, 20.36], [5.68, 6.83, 20.18], [9.1, 3.25, 20.33], [5.8, 2.65, 20.81], [2.38, 6.27, 21.01], [1.18, 1.24, 20.87], [-2.49, 5.26, 20.9], [0.09, 5.17, 21.39], [3.55, 1.74, 21.71], [4.93, 5.96, 21.28], [8.28, 2.68, 21.59], [-2.88, 5.52, 1.06], [2.55, 0.86, 1.04], [1.2, 3.2, 1.11], [-0.18, 5.51, 1.03], [-1.5, 7.83, 1.12], [3.86, 3.2, 1.04], [2.52, 5.52, 1.11], [1.19, 7.86, 1.05], [6.56, 3.21, 1.04], [5.18, 5.52, 1.05], [3.89, 7.85, 1.06], [-0.15, 0.85, 1.1], [-1.52, 3.19, 1.1], [-1.47, 4.72, 3.28], [-2.79, 7.05, 3.29], [2.58, 2.39, 3.24], [1.23, 4.73, 3.27], [-0.12, 7.04, 3.26], [5.27, 2.39, 3.28], [3.92, 4.72, 3.26], [2.57, 7.05, 3.29], [7.94, 2.39, 3.24], [6.6, 4.72, 3.26], [-4.15, 4.73, 3.24], [-5.49, 7.05, 3.25], [-0.11, 2.4, 3.27], [-0.09, 3.94, 5.47], [-1.42, 6.28, 5.47], [3.96, 1.62, 5.47], [2.61, 3.94, 5.45], [1.28, 6.27, 5.46], [6.64, 1.62, 5.45], [5.3, 3.95, 5.46], [3.96, 6.27, 5.46], [2.62, 8.6, 5.46], [7.99, 3.94, 5.46], [-2.77, 3.94, 5.46], [-4.11, 6.27, 5.46], [1.28, 1.61, 5.45], [1.31, 3.18, 7.64], [-0.02, 5.5, 7.63], [-1.38, 7.81, 7.66], [3.99, 3.17, 7.66], [2.66, 5.49, 7.68], [1.32, 7.82, 7.64], [6.68, 3.17, 7.66], [5.34, 5.49, 7.65], [4.0, 7.83, 7.67], [-0.03, 0.84, 7.65], [-1.37, 3.17, 7.68], [-2.72, 5.49, 7.66], [2.65, 0.84, 7.65], [2.72, 2.38, 9.85], [1.4, 4.69, 9.89], [0.02, 7.02, 9.77], [5.39, 2.42, 9.84], [4.07, 4.69, 9.88], [2.72, 7.02, 9.9], [8.07, 2.38, 9.84], [6.71, 4.7, 9.85], [5.39, 7.03, 9.82], [-5.36, 7.03, 9.86], [0.02, 2.4, 9.84], [-1.31, 4.7, 9.87], [-2.67, 7.0, 9.88], [4.07, 1.58, 11.92], [2.78, 3.91, 12.08], [1.39, 6.28, 11.99], [6.77, 1.6, 11.9], [4.09, 6.29, 11.98], [2.71, 8.62, 12.02], [8.14, 3.93, 11.94], [-4.01, 6.29, 12.08], [1.41, 1.62, 11.96], [0.07, 3.91, 12.04], [-2.62, 3.99, 11.93], [-1.26, 6.28, 12.02], [5.67, 3.88, 13.41]], "top_of_the_easiest_route_A": [[6.76, 2.8, 22.11], [3.54, 5.82, 22.06], [2.09, 1.31, 22.21], [-1.37, 5.14, 22.06], [6.55, 1.61, 23.21], [3.37, 4.38, 22.75], [-4.51, 6.91, 23.08], [-1.42, 3.8, 22.94], [-1.53, 6.42, 23.09], [1.36, 2.38, 23.24], [3.61, 6.9, 23.31], [6.4, 4.16, 22.87], [-2.98, 6.44, 24.56], [2.43, 1.87, 24.94], [1.06, 4.14, 24.84], [-0.33, 6.39, 24.82], [5.12, 1.81, 24.82], [3.71, 4.15, 24.73], [2.33, 6.46, 24.86], [1.05, 8.77, 24.84], [6.4, 4.16, 24.82], [5.03, 6.44, 24.83], [3.72, 8.83, 24.82], [-0.25, 1.8, 24.83], [-1.66, 4.07, 24.86], [5.04, 1.41, 13.78], [1.18, 4.09, 13.82], [9.81, 2.4, 13.81], [5.51, 6.52, 13.74], [0.53, 6.64, 14.1], [3.96, 3.74, 13.7], [-3.47, 6.32, 15.04], [7.95, 4.33, 14.07], [1.31, 5.39, 14.81], [4.42, 2.61, 14.76], [-3.36, 4.69, 15.17], [8.97, 3.35, 14.83], [5.6, 3.17, 15.69], [2.81, 5.89, 15.23], [0.67, 1.86, 15.67], [-1.72, 4.62, 15.44], [0.65, 5.0, 16.26], [3.26, 1.98, 15.68], [5.2, 6.31, 16.32], [8.14, 2.45, 15.91], [6.74, 2.59, 16.68], [3.62, 6.04, 16.63], [1.96, 1.62, 16.59], [-0.82, 4.68, 16.83], [-0.43, 8.11, 17.19], [3.51, 4.69, 17.48], [-4.83, 7.13, 17.25], [-1.0, 3.26, 17.52], [-1.37, 5.84, 17.82], [1.92, 2.63, 17.84], [3.1, 7.29, 17.5], [6.82, 3.57, 17.95], [-0.92, 7.26, 18.47], [2.61, 3.88, 18.55], [3.78, 8.52, 18.3], [7.43, 4.9, 18.61], [-2.17, 7.99, 19.21], [1.42, 4.79, 19.14], [9.28, 2.31, 19.05], [6.24, 5.89, 19.0], [0.28, 7.08, 19.53], [3.58, 3.4, 19.74], [4.8, 7.99, 19.43], [-1.08, 2.25, 19.9], [1.04, 5.86, 20.28], [4.36, 2.15, 20.36], [5.7, 6.88, 20.15], [9.11, 3.24, 20.36], [5.83, 2.62, 20.81], [2.36, 6.34, 21.06], [1.19, 1.25, 20.88], [-2.48, 5.29, 20.9], [0.08, 5.19, 21.36], [3.58, 1.62, 21.67], [4.89, 6.0, 21.21], [8.28, 2.6, 21.58], [-2.93, 5.52, 1.05], [2.5, 0.87, 1.04], [1.15, 3.21, 1.11], [-0.22, 5.52, 1.03], [-1.55, 7.84, 1.11], [3.82, 3.2, 1.03], [2.47, 5.52, 1.11], [1.14, 7.87, 1.04], [6.51, 3.22, 1.03], [5.13, 5.53, 1.04], [3.83, 7.86, 1.06], [-0.2, 0.86, 1.1], [-1.57, 3.2, 1.1], [-1.58, 4.73, 3.27], [-2.9, 7.06, 3.27], [2.47, 2.41, 3.25], [1.12, 4.74, 3.27], [-0.22, 7.06, 3.25], [5.16, 2.41, 3.26], [3.81, 4.73, 3.25], [2.46, 7.06, 3.28], [7.84, 2.41, 3.24], [6.5, 4.73, 3.26], [-4.26, 4.75, 3.23], [-5.59, 7.06, 3.25], [-0.22, 2.41, 3.26], [-0.23, 3.97, 5.45], [-1.57, 6.29, 5.46], [3.8, 1.64, 5.45], [2.45, 3.97, 5.47], [1.12, 6.3, 5.46], [6.48, 1.64, 5.45], [5.14, 3.96, 5.46], [3.8, 6.29, 5.44], [2.45, 8.62, 5.44], [7.83, 3.96, 5.45], [-2.92, 3.96, 5.45], [-4.26, 6.29, 5.44], [1.12, 1.65, 5.45], [1.09, 3.19, 7.68], [-0.23, 5.52, 7.65], [-1.57, 7.85, 7.64], [3.78, 3.19, 7.65], [2.44, 5.52, 7.68], [1.11, 7.86, 7.65], [6.5, 3.2, 7.65], [5.13, 5.53, 7.61], [3.78, 7.83, 7.6], [-0.24, 0.88, 7.62], [-1.58, 3.2, 7.64], [-2.92, 5.51, 7.64], [2.46, 0.87, 7.62], [2.43, 2.39, 9.89], [1.12, 4.73, 9.9], [-0.24, 7.08, 9.81], [5.14, 2.43, 9.77], [3.75, 4.73, 9.82], [2.43, 7.1, 9.87], [7.82, 2.42, 9.9], [6.43, 4.75, 9.84], [5.09, 7.09, 9.8], [-5.56, 7.03, 9.68], [-0.25, 2.4, 9.89], [-1.56, 4.7, 9.85], [-2.95, 7.05, 9.83], [3.78, 1.59, 11.92], [2.4, 3.95, 12.18], [1.07, 6.45, 12.01], [6.41, 1.7, 11.96], [5.08, 4.02, 11.94], [3.69, 6.32, 11.91], [2.94, 9.92, 11.8], [7.6, 4.13, 12.13], [-2.97, 4.03, 11.89], [-0.23, 4.02, 12.04], [-1.6, 6.26, 11.93], [-1.5, 6.54, 14.47], [-4.39, 6.35, 13.05]]}, "notes_on_the_results": {"doubts": ["For Y in place of Rh, with one Rh vacancy, at the interface: in its lowest form the two sides have sheared by 0.5 Å, which one defect couldn't do to a wide interface, so its energy depends on the cell's coverage.", "For Y as an interstitial, or on a site beside an interstitial Rh atom, at the interface: the host can rebuild around it into a structure that is 1.83 eV lower in r²SCAN, at the relaxations' settings. That was set aside, so its forms here are only metastable, and a route through rebuilt ones might have a lower top.", "For Y as an interstitial, or on a site beside an interstitial Rh atom, at the interface: it probably lies lower just beyond the searched zone, so it may not stay at the interface."]}, "run_times": ["search for forms and paths on the learned potential PET-MAD, 24 runs (107 to 161 atoms): 2 to 4,110 s each on 8 vCPUs (AMD EPYC, Intel Xeon).", "search for forms and paths on the learned potential PET-MAD, 2 runs (159 to 161 atoms): 6,003 to 8,813 s each on 16 vCPUs (Intel Xeon).", "force constants on the learned potential PET-MAD, from which DFT's optimiser starts, 20 runs (159 to 161 atoms): 44 to 296 s each on 8 vCPUs (AMD EPYC, Intel Xeon).", "r²SCAN relaxations of forms, paths and saddles in the DFT code, 29 runs (159 to 161 atoms): 13 to 503 s each on one H100.", "r²SCAN single point, with a search for lower electronic states, in the DFT code, 22 runs (107 to 161 atoms): 39 to 112 s each on one H100.", "PBEsol stresses of the perfect crystal, for its lattice, in the DFT code (1 atoms): 6 s on 16 vCPUs (AMD EPYC).", "PBEsol single point, with a search for lower electronic states, in the DFT code, 11 runs (107 to 161 atoms): 22 to 31 s each on one H100.", "RPBE stresses of the perfect crystal, for its lattice, in the DFT code (1 atoms): 5 s on 16 vCPUs (AMD EPYC).", "RPBE single point, with a search for lower electronic states, in the DFT code, 10 runs (107 to 161 atoms): 24 to 37 s each on one H100.", "RPBE single point, with a search for lower electronic states, in the DFT code (160 atoms): 27 s on one H200.", "r²SCAN relaxations of forms, paths and saddles in the DFT code, 5 runs (107 to 108 atoms): 333 to 875 s each on 8 vCPUs (AMD EPYC 9755).", "r²SCAN single point, with a search for lower electronic states, in the DFT code (108 atoms): 37 s on one H200."]}